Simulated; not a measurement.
{"what": "One H atom of 25 eV hits a monolayer of WS₂, along the normal, as an ion from a plasma would", "aimed_at": "point 1 of an evenly scattered sequence", "series": "Other records change one of the energy, the projectile, the angle, the aim and the surface.", "method": "Born–Oppenheimer dynamics on r²SCAN forces from plane-wave PAW DFT in VASP, at a cutoff of 400 eV, with the PAW files S_GW, W_sv_GW and H_GW, the Γ point, Gaussian smearing of 0.08 eV and no dipole correction. Our script moved the atoms by velocity Verlet, with a varying time step. The slab was relaxed in r²SCAN, to forces of 0.01 eV/Å, and starts at rest, with no thermal or zero-point motion. The H arrives as a neutral atom with 25 eV far from the surface, and stands for an ion that has been neutralised on its way in. It starts spin-polarised, and the total spin is free to change. Atoms over 7.1 Å to the side of the first contact have a weak friction, which takes up what would have spread sideways, unless the projectile has touched them or they're off their sites. Spin-polarised states are tried as atoms come loose. They're also tried every 70 steps while a bond is broken. From 19 fs on, up to 32 more trials come every four steps while a recoil of B, C, N, O, S, Se, Mo or W that has been torn from its bonds has no moment, or has come back with a high spin (when a lower one is tried), and up to 20 of them every ten steps while a bond is broken and there's no spin. A torn recoil counts as loose. If a trial's state is lower, and the atom or group that gains the moment is loose, that gets the difference back as motion, having been pulled back by too high a state. Otherwise the difference is lost. Whatever comes clear of the slab is taken out of the cell, and its energy is corrected for the rest of its way by calculating it and the slab apart. The run ends 60 fs after the last atom had 1 eV or was on its way out, or at a limit of time or steps. It goes on for up to 510 fs after the hardest collision while a halogen, or a projectile heavier than He, is driven in and most of the energy is potential, since it may then rebound. If a bond has changed, or the slab has gained or lost an atom, it's then relaxed with its back held, which is a sudden quench.", "surface": "The sheet has the bulk crystal's lattice, and hangs free. For this impact it was repeated sideways, to 2.25 times the area. The cell is W₃₆S₇₂, over 313 Å², and 3.1 Å thick.", "known_errors": "This is one trajectory, and no yield or mean. The first collision changes smoothly with the aim and the energy, but what leaves and what damage stays can change wholly with a shift of a few tenths of an Å, as a real surface's vibrations would bring. The surface is undamaged, where one under a plasma is soon disordered. The electrons stay in their ground state, so an ion's neutralisation energy and any heating of the electrons are left out. Along the part of its path that lies no more than 1 Å outside the slab, Lindhard and Scharff's formula puts the projectile's loss to them at 2.9 eV (12% of its energy), which is only a rough guide for so slow an atom, and ignores the slab's gap, which should lessen it. The usual cells' sizes and frictions were tested with the learned potential NEP89 and a ZBL repulsion, on 780 impacts of Ar at 25 to 75 eV on 13 surfaces, against cells of about 800 to 1,500 atoms, which for the amorphous ones were wider but no deeper. The projectile's fate was the same in 97%, and the energy that it kept differed by a mean 0.4% of the impact's. Where either cell lost an atom off its top, both lost as many in about 70%. The counts of broken bonds differed by 28% of their mean. The sheet has no substrate, which would stiffen it, and could catch or send back what passes through. This sort of impact hasn't been checked against measurements.", "doubts": ["Some of these results are doubtful; see the notes after them."], "depths": "Depths count down from the host's top, which is the highest atom of its own elements in the slab at rest, outside any loose molecule, and are negative above that. Bonds are judged by distance.", "first_atoms_near_the_line_of_flight_in_r²SCAN": [{"atom": "S", "depth_Å": 0.0, "off_the_line_by_Å": 0.49, "bonded_to": "3 W", "its_shortest_bond_Å": 2.41, "Bader_charge_e": -0.7}, {"atom": "W", "depth_Å": 1.56, "off_the_line_by_Å": 1.42, "bonded_to": "6 S", "its_shortest_bond_Å": 2.41, "Bader_charge_e": 1.41}, {"atom": "W", "depth_Å": 1.56, "off_the_line_by_Å": 1.91, "bonded_to": "6 S", "its_shortest_bond_Å": 2.41, "Bader_charge_e": 1.41}, {"atom": "S", "depth_Å": 3.13, "off_the_line_by_Å": 0.49, "bonded_to": "3 W", "its_shortest_bond_Å": 2.41, "Bader_charge_e": -0.7}], "outcome_in_r²SCAN": "The H is reflected, and keeps 14.15 eV (56.6% of its energy). Nothing else leaves within 600 fs. No bond is left broken or new.", "the_trajectory_in_r²SCAN": {"fs": 600, "steps": 400, "the_projectile's_greatest_depth_Å": 0.45, "its_closest_approaches_Å": {"S": 0.68, "W": 1.19}, "what_came_clear": [{"what": "H", "through": "the top", "clear_after_fs": 33, "kinetic_energy_far_away_eV": 14.15, "degrees_from_the_normal": 61, "turned_by_degrees": 119, "cost_of_the_rest_of_its_way_when_taken_out_eV": 0.03}], "greatest_kinetic_energy_of_one_of_the_slab's_atoms_eV": {"S": {"in_the_trajectory": 4.22, "from_a_head-on_collision_of_two_free_atoms": 2.96}, "W": {"in_the_trajectory": 1.02, "from_a_head-on_collision_of_two_free_atoms": 0.54}}, "where_the_energy_is_at_the_end_eV": {"the_motion_of_all_that_left": 14.15, "the_motion_of_all_that_stayed": 4.64, "potential_energy": 5.4, "taken_up_by_friction": 0.8, "lost_by_the_total's_error": -0.01}, "some_steps": {"columns": ["fs", "the projectile's depth, Å", "its kinetic energy, eV", "its nearest atom, Å", "the slab's kinetic energy, eV", "the potential energy, eV"], "rows": [[0.1, -2.96, 25.03, "S 3.00", 0.0, -0.03], [1.0, -2.33, 25.04, "S 2.38", 0.0, -0.04], [2.0, -1.7, 25.04, "S 1.77", 0.0, -0.04], [2.9, -1.07, 24.33, "S 1.18", 0.0, 0.64], [4.1, -0.42, 12.16, "S 0.79", 0.55, 12.33], [5.2, -0.25, 23.11, "S 1.34", 1.11, 0.71], [6.1, -0.13, 22.85, "S 1.28", 1.1, 0.97], [7.4, -0.01, 0.3, "S 0.68", 1.77, 23.14], [12.5, 0.2, 16.03, "S 1.26", 6.82, 2.11], [19.3, 0.26, 14.54, "W 1.50", 6.79, 3.68], [26.6, -1.47, 14.21, "S 2.15", 4.5, 6.29], [32.6, -3.0, 14.19, "S 3.10", 3.36, 7.44], [72.7, null, null, null, 5.85, 4.97], [565.3, null, null, null, 4.76, 5.33]]}}, "the_hardest_collision": {"about": "The step with the greatest force on the projectile, before anything had left. Its potential energy counts from the slab at rest and the projectile far away, and is a single point in each method on r²SCAN's structures.", "fs": 7.4, "depth_Å": -0.01, "nearest_atom": "S", "distance_Å": 0.68, "r²SCAN_force_eV_per_Å": 120.7, "the_projectile's_kinetic_energy_eV": 0.3, "potential_energy_eV": {"r²SCAN": 23.14, "r²SCAN+rVV10": 23.13, "PBEsol": 23.17, "RPBE": 23.49}, "the_methods'_spread": "0.36 eV, which is 1% of the impact's energy"}, "starting_structure": {"about": "36 atoms at and beneath the first contact, relaxed in r²SCAN. All places are in Cartesian Å, with x and y from the aim, and z from the host's top. The line of flight crosses x = y = 0 at z = 2.00.", "cell": [[-9.512, 16.475, 0.0], [-9.512, -16.475, 0.0], [0.0, 0.0, 17.1]], "r²SCAN_gap_on_these_k-points_eV": 2.03, "atoms": ["S -0.49 -0.01 0.00", "S 2.68 -0.01 0.00", "S 1.10 2.73 0.00", "S 1.10 -2.76 0.00", "S -2.08 2.73 0.00", "S -2.08 -2.76 0.00", "S -3.66 -0.01 0.00", "S 4.27 2.73 0.00", "S 4.27 -2.76 0.00", "S -0.49 5.48 0.00", "S -0.49 -5.50 0.00", "S 5.85 -0.01 0.00", "S -5.25 2.73 0.00", "S -5.25 -2.76 0.00", "W 1.09 0.90 -1.56", "W -0.49 -1.84 -1.56", "W -2.08 0.90 -1.56", "W 2.68 -1.84 -1.56", "W -0.49 3.65 -1.56", "W -3.66 -1.84 -1.56", "W 4.27 0.90 -1.56", "W 2.68 3.65 -1.56", "W 1.09 -4.59 -1.56", "W -2.08 -4.59 -1.56", "W -3.66 3.65 -1.56", "W -5.25 0.90 -1.56", "S -0.49 -0.01 -3.13", "S 2.68 -0.01 -3.13", "S 1.09 2.73 -3.13", "S 1.09 -2.76 -3.13", "S -2.08 2.73 -3.13", "S -2.08 -2.76 -3.13", "S -3.66 -0.01 -3.13", "S 4.27 2.73 -3.13", "S 4.27 -2.76 -3.13", "S -0.49 5.48 -3.13"]}, "notes_on_the_results": {"doubts": ["The run reached its limit of steps at 600 fs, while an atom was still fast or loose or might rebound, so more might yet have happened."]}, "run_times": ["r²SCAN relaxation in VASP (108 atoms): 1,420 s on 32 vCPUs (Intel Xeon).", "single points of a free atom or molecule in VASP, in several spin states (r²SCAN) (1 atoms): 30 s on 16 vCPUs (AMD EPYC).", "a leg of a r²SCAN trajectory in VASP, 10 runs (109 atoms): 2,268 to 10,182 s each on 32 vCPUs (AMD EPYC, Intel Xeon).", "single points in VASP (r²SCAN, r²SCAN+rVV10, PBEsol, RPBE), 2 runs (108 to 109 atoms): 535 to 1,016 s each on 32 vCPUs (AMD EPYC, Intel Xeon).", "single points of a free atom or molecule in VASP, in several spin states (r²SCAN, r²SCAN+rVV10, PBEsol, RPBE) (1 atoms): 65 s on 16 vCPUs (AMD EPYC).", "r²SCAN single point in VASP, with Bader's charges by critic2 (108 atoms): 315 s on 32 vCPUs (AMD EPYC)."]}